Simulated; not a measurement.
{"reaction": "Ir(EtCp)(CO)2 + OH → Ir(cyclo[C(CH2CH2)CHCHCHCH])(CO)2 + H2O", "what": "Abstraction in the gas: OH takes H from C.", "abbreviations": {"EtCp": "ethylcyclopentadienyl, C7H9"}, "about": "One reaction of two uncharged molecules in the gas. The first is a precursor for atomic layer or chemical vapour deposition, a fragment of one or the product of its earlier exchanges, and the other a co-reactant, etchant, by-product or radical that it may meet. Such reactions run where doses overlap, and are only analogues of those on a surface. The reaction was listed by rule, so the same pair may react faster in another way, and its molecules may never have been made. Each is taken as a monomer, though some, such as BH3 and many of Al's, dimerise. Formulas show which atoms are joined, and no multiple bonds.", "method": {"program": "PySCF 2.15.1, in Gaussian basis sets with density fitting. Elements beyond Kr have scalar-relativistic core potentials, and lighter ones no relativity.", "search": "The learned potential OrbMol-v2 searched each molecule's shapes, conformers and spins. It sought the path from random guesses with the bonds half made, and by drawing the free molecules together, and followed each saddle down on both sides. Isomers of one complex are taken to interconvert freely.", "structures": "The lowest few forms of each molecule and the lowest path's saddles were relaxed in ωB97X-D3(BJ), in def2-TZVP with def2-SVP on C and H. So were that path's intermediates, and the reactants' complex and the deepest one where the potential binds them by over 34 kJ/mol, in one whole spin. That functional also gave the harmonic vibrations (by finite differences), the dipoles, the Mayer bond orders and the Hirshfeld charges, whose free atoms are spherical, spin-restricted Hartree–Fock ones.", "energies": "Single points on those structures in def2-TZVPD, with no counterpoise correction. ωB97M-V is the main method, and each molecule has the spin that is lowest in it. Open shells are unrestricted, and so is a singlet saddle, pair's complex or molecule with a partly filled d shell, where ωB97X-D3(BJ) finds that lower. Those states were tested for stability only in that functional, from which the others start. The d⁰ molecules of Cr, Ru and Os were tested too, unless a doubt says otherwise, but are taken as open shells only where all four functionals prefer that by 8 kJ/mol or more, since exact exchange favours it. Other singlet molecules are restricted and untested. r²SCAN has no exact exchange, and usually puts barriers too low. Spin–orbit coupling is left out, but for the levels of free O, OH and halogen atoms, which are from separate first-order PBE0 runs in our DFT code.", "thermal_terms": "Ideal gases at 1 bar, of rigid rotors with unscaled harmonic vibrations, each in one conformer. The entropy of modes under about 100 cm⁻¹ is damped by Grimme's formula. All the methods share these terms.", "rates": "Transition-state theory from the free reactants over each saddle, with Eckart's tunnelling. That is in series with their meeting, as hard spheres 5 Å across, and with the products' parting, by detailed balance with such a meeting (or for a single product, with its falling apart at kT/h). They're forward rates, in the limit of high pressure, with any complex in a steady state. An error of 10 kJ/mol changes one eightfold at 300 °C. The shared entropies' error can be tenfold too, and isn't in the spread."}, "known_errors": ["Against measurements on small molecules, ωB97M-V missed three of our five marks. Its reaction enthalpies are off by 7 kJ/mol on average (8%) in 27 cases with no transition metal, which passed, and by 20 (24%) in 14 with one, which missed. Its 16 rates of abstraction are off threefold on average, which passed. Its 12 other rates are off twentyfold, and their changes between like cases by 106%, which missed. The worst are its only two of transition metals: Ti(NMe2)4 with NH3 is ten million times too slow, for no known reason, and Fe(CO)4 with H2, which changes spin, 20,000 times too fast. Its 20 activation energies are off by 7 kJ/mol (42%), which missed. In that order CCSD(T), which lacks that Ti case, is off by 6%, 16%, elevenfold, eightfold and 21%. Four more cases have no calculated rate. Nearly all the rates are of silanes and germanes, and none is of Mo, W, Ru, Rh or Ir, nor of an exchange between centres, a silylation, an addition to an oxo or a transfer of O.", "In 47 random cases with a rate, most of them small, a separate search from other random starts gave one over ten times higher in 1 (2%), by 300,000 times, and over ten times lower in 2.", "DFT refines only the potential's lowest saddle for a stage, unless that fails. "], "molecules": {"Ir(EtCp)(CO)2": {"spin": "singlet", "reacting_bonds": ["C–H 1.10 Å, order 0.97"], "charges_e": ["Ir +0.04", "C -0.12"], "dipole_D": 3.84, "symmetry_number": 1}, "OH": {"spin": "doublet", "dipole_D": 1.75, "symmetry_number": 1}, "Ir(cyclo[C(CH2CH2)CHCHCHCH])(CO)2": {"spin": "doublet", "charges_e": ["Ir +0.04"], "dipole_D": 3.8, "symmetry_number": 1}, "H2O": {"spin": "singlet", "reacting_bonds": ["O–H 0.96 Å, order 1.00"], "dipole_D": 2.05, "symmetry_number": 2}}, "reaction_enthalpy_at_298_K_kJ_mol": {"ωB97M-V": -65.9, "PW6B95-D3(BJ)": -65.2, "PBE0-D3(BJ)": -68.6, "r²SCAN-D4": -75.5, "range": "10.3 kJ/mol, 15% of their mean size", "signs": "agree"}, "of_which_zero_point_kJ_mol": -6.2, "reaction_entropy_at_298_K_J_mol_K": 13.3, "ωB97M-V_reaction_free_energy_at_1_bar_kJ_mol": {"100 °C": -71.1, "200 °C": -72.8, "300 °C": -74.6, "400 °C": -76.5}, "paths": [{"whole_spin": "doublet", "tries": 224, "path": "The lowest found. A lower one may exist.", "stages": [{"saddle_between": "the reactants' complex and the products' complex, by descents on the potential, whose saddle is like this one", "imaginary_mode_cm-1": "1232i", "enthalpy_over_the_free_reactants_at_298_K_kJ_mol": {"ωB97M-V": -8.3, "PW6B95-D3(BJ)": -15.8, "PBE0-D3(BJ)": -23.0, "r²SCAN-D4": -34.5, "range": "26.2 kJ/mol, 128% of their mean size", "signs": "agree"}, "of_which_zero_point_kJ_mol": -5.8, "entropy_at_298_K_J_mol_K": -147.9, "parting": ["C–H 1.23 Å, order 0.66"], "forming": ["O–H 1.29 Å, order 0.41"], "charge_on_the_first_reactants_atoms_e": 0.16, "spin_on_them": 0.4, "structure_Å": "Ir 0.00 0.00 0.00; C -1.08 -3.46 0.60; H -1.52 -4.46 0.74; H -0.32 -3.47 -0.20; H -2.02 -2.81 0.15; C -0.63 -2.81 1.89; H 0.02 -3.51 2.45; H -1.51 -2.63 2.53; C 0.13 -1.52 1.73; C -0.23 -0.25 2.26; H -1.14 -0.03 2.80; C 0.84 0.69 1.97; H 0.86 1.73 2.27; C 1.88 -0.01 1.29; H 2.83 0.40 0.96; C 1.41 -1.35 1.08; H 1.97 -2.14 0.59; C -1.04 1.43 -0.60; O -1.67 2.32 -0.95; C -0.03 -0.72 -1.71; O -0.02 -1.19 -2.76; O -2.95 -1.95 -0.11; H -2.35 -1.18 -0.18"}], "lowest_complexes_found": [{"what": "the reactants' complex", "enthalpy_over_the_free_reactants_at_298_K_kJ_mol": {"ωB97M-V": -64.7, "PW6B95-D3(BJ)": -66.1, "PBE0-D3(BJ)": -60.7, "r²SCAN-D4": -77.1, "range": "16.4 kJ/mol, 24% of their mean size", "signs": "agree"}, "entropy_at_298_K_J_mol_K": -132.9, "parting": ["C–H 1.10 Å, order 0.97"], "forming": ["O–H 2.64 Å, order 0.00"], "other_bonds_between_the_two": ["Ir–O 2.36 Å, order 0.48"], "charge_on_the_first_reactants_atoms_e": 0.31, "spin_on_them": 0.59}]}], "rates": {"°C": [100, 200, 300, 400], "log10_rate_constant_cm3_per_molecule_and_s": {"ωB97M-V": [-13.0, -13.1, -13.1, -13.1], "PW6B95-D3(BJ)": [-12.0, -12.2, -12.4, -12.5], "PBE0-D3(BJ)": [-10.9, -11.5, -11.7, -11.9], "r²SCAN-D4": [-9.6, -10.2, -10.7, -11.0], "range": [3.4, 2.9, 2.4, 2.1]}, "ωB97M-V_log10_chance_per_collision": [-3.7, -3.9, -3.9, -3.9], "ωB97M-V_limited_at_300_°C_by": "a saddle", "ωB97M-V_tunnelling_factor_at_the_highest_saddle": [1.0, 1.0, 1.0, 1.0]}, "run_times": ["search over shapes, conformers and spins, with the learned potential OrbMol-v2, 4 runs (2 to 21 atoms): 9 to 194 s each on 4 vCPUs (AMD EPYC, Intel Xeon).", "ωB97X-D3(BJ) relaxations and vibrations, and single points in four functionals, in PySCF, 2 runs (20 to 21 atoms): 3,504 to 6,555 s each on 8 vCPUs (AMD EPYC).", "ωB97X-D3(BJ) relaxations and vibrations, and single points in four functionals, in PySCF, 2 runs (2 to 3 atoms): 7 to 18 s each on 4 vCPUs (AMD EPYC).", "search for a reaction's path, with the learned potential OrbMol-v2, 2 runs (23 atoms): 636 to 1,095 s each on 16 vCPUs (AMD EPYC, Intel Xeon).", "ωB97X-D3(BJ) saddle search and vibrations, and single points in four functionals, in PySCF (23 atoms): 4,510 s on 16 vCPUs (AMD EPYC).", "ωB97X-D3(BJ) relaxation of a complex, its vibrations, and single points in four functionals, in PySCF (23 atoms): 3,427 s on 16 vCPUs (AMD EPYC)."]}